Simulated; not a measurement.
{"formula": "RaCa2As2", "space_group": "P-3m1", "property": "Bader charges", "method": {"name": "r²SCAN+rVV10, with Bader's analysis of the density", "program": "our DFT code", "known_error": "In our tests on over 100 crystals, our DFT code's and VASP's mean charges of an element differed by 0.01 e in the median, and by about 0.3 e at most, in perchlorates, where our DFT code's match a calculation with all the electrons."}, "notes": ["A Bader charge is not an oxidation state: in a salt it's usually smaller, and in an alloy it also counts how the atoms share the space.", "Our own script averages the atoms' charges, and gives any maximum of the density on a bond between two like atoms of a non-metal or metalloid to those atoms.", "The values leave out spin–orbit coupling.", "The remaining notes are on the crystal's structure and ground state.", "Nearly all the compounds of Ra from which the hull is built are copies of like elements' compounds, so a missing competing phase is likelier than usual.", "The gap in r²SCAN+rVV10 is typically 20 to 30% too narrow, by our tests."], "structure": {"cell": {"a": 4.89, "c": 8.159}, "sites": [["Ra", "1a", 0, 0, 0], ["Ca", "2d", "1/3", "2/3", 0.366], ["As", "2d", "1/3", "2/3", 0.7368]], "relaxed_in": "r²SCAN+rVV10", "starting_structure": "a guess, made by putting other elements into another crystal's structure, with its cell estimated from like compounds, by learned potentials and a fit to DFT's volumes"}, "values": {"mean_charges_e": {"Ra": 1.36, "Ca": 1.39, "As": -2.07}, "mean_basin_volumes_Å3": {"Ra": 34.6, "Ca": 16.4, "As": 50.8}}, "ground_state": {"method": "r²SCAN+rVV10", "program": "our DFT code", "energy_above_hull_meV_per_atom": 0, "magnetic_order": "none"}, "run_times": {"this_property": ["Our DFT code, r²SCAN+rVV10 single point with Bader charges (5 atoms, 288 k-points): 25 s on 4 vCPUs (Intel Xeon)."]}}